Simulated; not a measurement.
{"formula": "TaS4", "space_group": "C2/c", "property": "Seebeck coefficient against doping and temperature", "of": {"carriers": "electrons"}, "method": {"name": "Boltzmann equation at a constant relaxation time, on r²SCAN's bands with spin–orbit coupling and without rVV10", "program": "The DFT code and BoltzTraP2 26.3.1", "known_error": "In our tests on 18 doped crystals with gaps under 1 eV in r²SCAN, it missed 76 measured coefficients by 24 μV/K in the median, and nine in ten by under 100."}, "notes": ["BoltzTraP2 interpolated the bands from 450 k-points that symmetry leaves distinct, and misses further points near the edges by about 1 meV.", "Each mass is that of one parabolic band with as many electrons and the same conductivity or Seebeck coefficient. Those are of the electrons alone, and count the undoped crystal's own among them.", "While one sign of carrier conducts, the coefficient depends on how the relaxation time changes with energy, and not on its length. The second set of values has scattering in proportion to the density of states, which in doped crystals missed measurements by more, nearly always falling short, and sometimes had the wrong sign.", "Doping only moves the Fermi level in the static crystal's bands, which is crude at 10²¹ per cm³. Phonon drag and polarons are left out, and whether the crystal can be so doped or so heated isn't calculated."], "caution": "Some of these results are doubtful; see the notes after them.", "structure": {"cell": {"a": 13.275, "b": 10.452, "c": 7.011, "beta": 113.38}, "sites": [["Ta", "8f", 0.1327, 0.2486, 0.3824], ["S", "8f", 0.0094, 0.3474, 0.0191], ["S", "8f", 0.0291, 0.1504, 0.037], ["S", "8f", 0.228, 0.1907, 0.7578], ["S", "8f", 0.2476, 0.0594, 0.5538]], "relaxed_in": "r²SCAN+rVV10", "starting_structure": "a guess, made by putting other elements into another crystal's structure, and relaxing or resizing it with learned potentials"}, "values": {"net_doping_per_cm3": [1e+18, 1e+19, 1e+20, 1e+21], "seebeck_coefficient_microvolt_per_K": {"300 K": [-519, -324, -149, -53], "600 K": [-527, -429, -241, -91], "900 K": [-46, -322, -292, -120]}, "seebeck_coefficient_with_scattering_by_density_of_states_microvolt_per_K": {"300 K": [-455, -260, -92, -20], "600 K": [-506, -354, -167, -41], "900 K": [-124, -306, -219, -62]}, "seebeck_coefficient_by_axis_microvolt_per_K": {"best conducting": {"300 K": [-522, -326, -152, -56], "600 K": [-623, -435, -246, -94], "900 K": [-528, -474, -298, -121]}, "second": {"300 K": [-505, -309, -131, -5], "600 K": [-8, -382, -200, -42], "900 K": [489, 284, -223, -94]}, "third": {"300 K": [-507, -311, -134, -47], "600 K": [-452, -411, -225, -90], "900 K": [38, -267, -286, -126]}}, "conductivity_over_relaxation_time_1e18_per_ohm_m_s": {"300 K": [0.044, 0.43, 4.1, 32], "600 K": [0.044, 0.38, 3.7, 30], "900 K": [0.31, 0.45, 3.2, 27]}, "conductivity_over_relaxation_time_by_axis_1e18_per_ohm_m_s": {"best conducting": {"300 K": [0.11, 1.1, 11, 88], "600 K": [0.11, 0.99, 9.7, 82], "900 K": [0.47, 1.0, 8.6, 73]}, "second": {"300 K": [0.015, 0.15, 1.3, 5.4], "600 K": [0.019, 0.11, 0.97, 4.7], "900 K": [0.42, 0.26, 0.73, 4.2]}, "third": {"300 K": [0.0063, 0.062, 0.56, 3.2], "600 K": [0.0058, 0.048, 0.45, 3.2], "900 K": [0.045, 0.058, 0.38, 2.9]}}, "undoped_seebeck_coefficient_microvolt_per_K": {"600 K": -14, "900 K": 3}, "undoped_seebeck_coefficient_with_scattering_by_density_of_states_microvolt_per_K": {"600 K": -260, "900 K": -83}, "undoped_seebeck_coefficient_by_axis_microvolt_per_K": {"best conducting": {"600 K": 641, "900 K": 498}, "second": {"600 K": -697, "900 K": -533}, "third": {"600 K": 179, "900 K": 84}}, "undoped_conductivity_over_relaxation_time_1e18_per_ohm_m_s": {"600 K": 0.021, "900 K": 0.31}, "undoped_conductivity_over_relaxation_time_by_axis_1e18_per_ohm_m_s": {"best conducting": {"600 K": 0.03, "900 K": 0.46}, "second": {"600 K": 0.03, "900 K": 0.43}, "third": {"600 K": 0.0037, "900 K": 0.046}}, "undoped_carriers_of_each_sign_per_cm3": {"600 K": 2.9e+17, "900 K": 4.8e+18}, "fermi_level_above_the_conduction_band_bottom_eV": {"300 K": [-0.09, -0.03, 0.05, 0.22], "600 K": [-0.24, -0.12, 0.01, 0.21], "900 K": [-0.29, -0.23, -0.06, 0.18]}, "conductivity_mass_in_electron_masses": {"300 K": [0.65, 0.65, 0.68, 0.87], "600 K": [0.73, 0.74, 0.76, 0.94], "900 K": [0.85, 0.85, 0.87, 1.1]}, "seebeck_mass_in_electron_masses": {"300 K": [1.2, 1.2, 1.3, 1.8], "600 K": [1.4, 1.4, 1.5, 1.6], "900 K": [1.5, 1.5, 1.5, 1.5]}, "highest_power_factor_over_relaxation_time_1e10_W_per_m_K2_s": {"300 K": 9.9, "600 K": 29, "900 K": 42}, "doping_at_that_power_factor_per_cm3": {"300 K": 4e+20, "600 K": 5e+20, "900 K": 5e+20}, "seebeck_coefficient_at_that_power_factor_microvolt_per_K": {"300 K": -86, "600 K": -136, "900 K": -163}, "with_a_coefficient_of_at_least_100_microvolt_per_K": {"highest_power_factor_over_relaxation_time_1e10_W_per_m_K2_s": {"300 K": 9.8}, "doping_at_that_power_factor_per_cm3": {"300 K": 3e+20}, "seebeck_coefficient_at_that_power_factor_microvolt_per_K": {"300 K": -100}}, "gap_of_these_bands_eV": 0.67}, "ground_state": {"method": "r²SCAN+rVV10", "program": "dft", "energy_above_hull_meV_per_atom": 67, "magnetic_order": "none"}, "notes_on_the_results": {"notes": ["The undoped crystal's own electrons and holes change the coefficient by 10 μV/K or more up to 10¹⁸ per cm³ at 600 K and up to 10¹⁹ at 900 K, and the second set's often at heavier doping and lower temperature too. Those values hang on the gap, and on giving electrons and holes the same relaxation time. r²SCAN usually makes a gap too narrow. HSE06 gives these bands a gap of 1.29 eV.", "The bands have a gap of 0.67 eV, against a gap of 0.67 eV without spin–orbit coupling.", "Within 0.3 eV of their bottom, the conduction bands have minima at the zone-boundary point k = (1, 0, 0) (one valley). Here k is in the reciprocal axes of the conventional cell. Valleys with a barrier of under 15 meV between them count as one.", "The undoped values hang on the gap, and the coefficient above all on the assumption that electrons and holes have the same relaxation time. At 900 K the two sets disagree even in its sign, so the bands alone don't settle it. At 300 K the gap is too wide for the sums to give them.", "The values without an axis are for grains of all orientations side by side. In so low a symmetry the axes are the conductivity's principal ones, which are found anew at each doping and temperature. It can conduct under 5% as well along the third as it does at best, so the coefficient there is of little use, and a few carriers of the other sign can set it.", "The highest power factor is sought among the dopings of 10¹⁷ to 10²¹ per cm³ that give the coefficient the carriers' own sign, and leave the Fermi level within 0.5 eV of the gap. At 300 K its coefficient is under 100 μV/K in size, so the carriers' own conduction of heat would leave a poor thermoelectric.", "The remaining notes are on the crystal's structure and ground state.", "Learned potentials relaxed some other structures of this formula and put them higher, and DFT didn't calculate them, so one may still be lower.", "At its size, the gap in r²SCAN+rVV10 is typically 20 to 40% too narrow, by our tests, and can be under half the real one."]}, "run_times": {"this_property": ["r²SCAN single point (20 atoms, 24 k-points): 20 s on 4 vCPUs (Intel Xeon).", "r²SCAN single point (20 atoms, 96 k-points): 9 s on 16 vCPUs (AMD EPYC).", "r²SCAN single point with band energies, 3 runs (20 atoms, 60 k-points): from 7 s (bands at 15 k-points) to 16 s (bands at 90 k-points) on 16 vCPUs (AMD EPYC), summing to 33 s.", "r²SCAN+SOC single point with band energies, 4 runs (20 atoms, 45 k-points): from 36 s (bands at 33 k-points) to 2.1 min (bands at 195 k-points) on 16 vCPUs (AMD EPYC), summing to 6.0 min.", "BoltzTraP2, band interpolation and Boltzmann transport (20 atoms, 9 bands, 450 irreducible k-points): 4 s on 4 vCPUs (Intel Xeon).", "BoltzTraP2, band interpolation and search for valleys (20 atoms, 9 bands, 450 irreducible k-points): 2 s on 4 vCPUs (Intel Xeon).", "Together these used 1.8 vCPU-hours."]}}